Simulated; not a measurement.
{"property": "nucleation of a metal on a surface: a small cluster, flat against heaped", "metal": "Sb", "atoms": 4, "substrate": "bare cubic TaN(100), distorted", "series": ["Sb clusters on bare cubic TaN(100), distorted, by the number of atoms", "Clusters of 4 atoms on bare cubic TaN(100), distorted, by the metal", "Clusters of 4 Sb atoms, by the substrate"], "slab": "The slab was cut from the bulk crystal, with 3 atomic layers. The lowest is held at the bulk's places. Its cell has 96 atoms. Real cubic TaN has vacancies. This perfect, thin slab distorts, which in r²SCAN+rVV10 lifts one top N in four and lowers the energy by about 0.17 eV for each top Ta. That pattern is this cell's, not a measured one, and another functional or an adsorbate can change it. ", "method": "Plane-wave PAW DFT, with a dipole correction, a 3×3 k-mesh and 0.15 eV of Gaussian smearing, from which the energies are extrapolated to none. PBEsol (cutoff 510 eV) chose the structures. r²SCAN+rVV10 (510 eV) and RPBE (510 eV) relaxed those again wherever they give a value, with no wider search. All are on r²SCAN+rVV10's lattice. In the DFT code each final energy had a search for lower electronic states with collinear spins, which doesn't try every magnetic order. There is no spin–orbit, zero-point or thermal term, and no vibrations were calculated. The free atom is in each method's lowest state, which needn't be the real atom's.", "search": "The learned potentials PET-MAD-S v1.6.0 and PET-OMat-S v1.0.0 (with D3) and a third one relaxed 450 random, grown and altered starts, and any that split or came within 4.3 Å of its periodic image was dropped. PBEsol at 450 eV on a 2×2 k-mesh shifted off Γ began to relax 22 of their low structures, and went on with 3, of which 2 had the full settings. A potential also chose some of the relaxations' steps, but every structure here ends on DFT's own forces (at most 0.06 eV/Å, or 0.08 in the other relaxed methods). In r²SCAN+rVV10 and RPBE the lone adatom is a lower one, at another site or spin than the one that is printed, from a separate search for its diffusion in the same cell. The clusters had no such search, so that is left out of the agreement on the binding's sign.", "definitions": "A cluster is heaped if an atom sits on top of others, or stands over 1.2 Å above one and clearly further from the slab, so an upright one counts. Any other is called flat, and can be tilted, puckered or even three-dimensional. Either may be a saddle. One under which a bond of the slab has parted counts apart, as reacted. Reactions, alloying and defects weren't searched for. But for their difference, the energies are of the lower of flat and heaped, and a positive binding is a gain.", "known_errors": "This method missed our own marks against measurements. In r²SCAN+rVV10, dimers' binding on metals had a median error of 47% (0.09 eV; always guessing the measured median gives 34%), too strong in 6 of 14, with the right sign in 10 of 11 changes over 0.1 eV. Lone atoms' binding, nearly all on metals, had a median error of 26% (0.53 eV; always guessing the measured median gives 15%), too strong in 21 of 26, with the right sign in 48 of 62 changes over 0.1 eV. Whether the flat cluster of six is the lower gave the observed wetting in 50 of 59 pairs, and wrongly said 'wets' in 9 and 'does not wet' in 0, while guessing that metals alone are wetted gets 50. No nitride, silica or passivated face was among these. A search of twice the effort from another seed, on 25 random pairs of this sort, ended over 0.1 eV lower for 8 of 129 structures and as much higher for 1 (by at most 1.2 eV, or 11% of that one's binding against free atoms). It found 6 forms that the first hadn't, and missed 3. With a denser mesh (and a metal one layer thicker) or a wider sheet, the binding per atom of 12 clusters of four against free atoms moved by at most 0.09 eV (2%). Heaped less flat moved by at most 0.11 eV (10% of its mean size), but for one case whose new search missed the lowest heap, by 2.0 eV.", "doubts": ["Some of these results are doubtful; see the notes after them."], "energies_eV": {"heaped less flat, for the whole cluster (positive if flat is lower)": {"PBEsol": 0.96, "r²SCAN+rVV10": 0.97, "RPBE": 1.01}, "binding per atom, against lone adatoms": {"PBEsol": 0.38, "r²SCAN+rVV10": 0.38, "RPBE": 0.5}, "binding of the last atom, against a lone adatom": {"PBEsol": 0.64, "r²SCAN+rVV10": 0.6, "RPBE": 0.78}, "binding per atom, against free atoms": {"PBEsol": 3.63, "r²SCAN+rVV10": 3.45, "RPBE": 2.82}, "binding against two clusters, of 2 and 2 atoms": {"PBEsol": 0.6, "r²SCAN+rVV10": 0.29, "RPBE": 0.53}}, "agreement_on_the_sign": {"heaped less flat, for the whole cluster (positive if flat is lower)": "all 3 methods agree"}, "structures_in_PBEsol": {"surface_cell_ang": [[12.41, 0.0], [0.0, 12.41]], "flat": {"shape": "planar", "raised_atoms": 0, "distances_between_neighbours_ang": [2.9, 2.91, 2.93, 2.93], "each_atom's_nearest_in_the_slab_ang": ["Ta 2.94, Ta 3.00, N 3.21, N 3.23", "Ta 2.92, Ta 3.00, N 3.21, N 3.23", "Ta 2.91, Ta 2.97, N 3.23, N 3.26", "Ta 2.93, Ta 2.97, N 3.22, N 3.25"], "heights_over_the_clean_slab's_highest_atom_but_H_ang": [2.45, 2.46, 2.45, 2.45], "largest_move_of_a_slab_atom_but_H_ang": 0.71, "bader_charge_e": -0.87, "atoms'_Hirshfeld_moments_muB": [0.0, 0.0, 0.0, 0.0], "moment_of_the_cell_muB": 0.0, "work_function_eV": 4.07, "binding_within_the_cluster_lifted_off_and_frozen_eV": 8.06, "binding_of_that_frozen_cluster_to_the_slab_eV": 6.45, "distance_to_its_periodic_image_ang": 8.3, "atoms_from_its_middle_ang": ["Sb 0.01 2.05 0.00", "Sb -2.06 0.01 0.00", "Sb -0.01 -2.07 0.00", "Sb 2.06 0.00 0.00"], "nearest_slab_atoms_ang": ["Ta -0.03 -3.02 -2.75", "Ta -3.02 0.02 -2.75", "Ta 3.08 0.01 -2.75", "Ta -0.03 3.06 -2.76", "Ta 0.01 -0.03 -2.16", "N -1.48 1.49 -2.78", "N 1.53 1.51 -2.80", "N -1.56 -1.54 -2.78", "N 1.57 -1.56 -2.81"]}, "heaped": {"shape": "three-dimensional", "raised_atoms": 1, "distances_between_neighbours_ang": [2.85, 2.85, 2.86, 3.34, 3.35], "each_atom's_nearest_in_the_slab_ang": ["N 2.73, Ta 2.91, Ta 2.95", "N 4.31", "N 2.70, Ta 2.90, Ta 2.90", "N 2.74, Ta 2.91, Ta 2.95"], "heights_over_the_clean_slab's_highest_atom_but_H_ang": [2.16, 3.96, 2.21, 2.16], "largest_move_of_a_slab_atom_but_H_ang": 0.37, "bader_charge_e": -0.76, "atoms'_Hirshfeld_moments_muB": [0.0, 0.0, 0.0, 0.0], "moment_of_the_cell_muB": 0.0, "work_function_eV": 4.18, "binding_within_the_cluster_lifted_off_and_frozen_eV": 7.75, "binding_of_that_frozen_cluster_to_the_slab_eV": 5.8, "distance_to_its_periodic_image_ang": 8.0, "atoms_from_its_middle_ang": ["Sb -0.69 -2.20 -0.46", "Sb -0.44 0.00 1.33", "Sb 1.83 0.01 -0.41", "Sb -0.69 2.19 -0.46"], "nearest_slab_atoms_ang": ["N 2.66 0.01 -2.98", "N -0.54 -3.18 -3.00", "N -0.54 3.19 -3.00", "Ta 1.01 -1.49 -2.76", "Ta 1.01 1.50 -2.76", "Ta -2.13 -1.61 -2.93", "Ta -2.13 1.62 -2.93", "N -0.59 0.00 -2.98"]}}, "lone_adatom": {"binding_against_the_free_atom_eV": {"PBEsol": 3.24, "r²SCAN+rVV10": 3.07, "RPBE": 2.32}, "in_PBEsol": {"each_atom's_nearest_in_the_slab_ang": ["N 2.21"], "heights_over_the_clean_slab's_highest_atom_but_H_ang": [1.79], "largest_move_of_a_slab_atom_but_H_ang": 0.2, "bader_charge_e": -0.16, "atoms'_Hirshfeld_moments_muB": [0.0], "moment_of_the_cell_muB": 0.0, "work_function_eV": 3.57}}, "free_atom's_unpaired_electrons": {"PBEsol": 3.0, "r²SCAN+rVV10": 3.0, "RPBE": 3.0}, "clean_slab_in_PBEsol": {"work_function_eV": 3.39}, "other_runs": "Those of the lone adatom, the clean slab and the other references are in this pair's record of two atoms, and each smaller cluster's in its own.", "notes_on_the_results": {"doubts": ["The clean slab is magnetic in r²SCAN+rVV10, which may be an artefact, and the energies there include whatever of that magnetism the metal quenches."]}, "run_times": ["relaxations with a learned potential, and not DFT, 5 runs (100 atoms): 1 to 23 s each on one shared H100.", "search for a cluster's structures on the learned potential PET-MAD-S v1.6.0 (100 atoms): 514 s on 8 vCPUs (AMD EPYC).", "search for a cluster's structures on the learned potential PET-OMat-S v1.0.0 (100 atoms): 692 s on 8 vCPUs (AMD EPYC).", "PBEsol points of a first look at a cluster, in the DFT code, 10 runs (100 atoms): 114 to 542 s each on 8 vCPUs (AMD EPYC, AMD EPYC 9755, Intel Xeon).", "PBEsol points of a first look at a cluster (first steps chosen on PET-MAD-S v1.6.0, corrected to them), in the DFT code, 4 runs (100 atoms): 153 to 361 s each on 8 vCPUs (AMD EPYC, Intel Xeon).", "PBEsol points of a first look at a cluster (first steps chosen on PET-OMat-S v1.0.0, corrected to them), in the DFT code, 8 runs (100 atoms): 146 to 515 s each on 8 vCPUs (AMD EPYC, AMD EPYC 9755, Intel Xeon).", "PBEsol points that relax a cluster (first steps chosen on PET-OMat-S v1.0.0, corrected to them), in the DFT code, 2 runs (100 atoms): 59 to 595 s each on 8 vCPUs (AMD EPYC, Intel Xeon).", "PBEsol points that relax a cluster (first steps chosen on PET-MAD-S v1.6.0, corrected to them), in the DFT code (100 atoms): 543 s on 8 vCPUs (AMD EPYC).", "PBEsol points that relax a cluster, with the search for lower states (first steps chosen on PET-OMat-S v1.0.0, corrected to them), in the DFT code (100 atoms): 1,159 s on 32 vCPUs (AMD EPYC).", "PBEsol points that relax a cluster, with the search for lower states (first steps chosen on PET-MAD-S v1.6.0, corrected to them), in the DFT code (100 atoms): 1,042 s on 32 vCPUs (AMD EPYC 9755).", "r²SCAN+rVV10 points that relax a cluster, with the search for lower states (first steps chosen on PET-OMat-S v1.0.0, corrected to them), in the DFT code (100 atoms): 2,614 s on 32 vCPUs (AMD EPYC).", "RPBE points that relax a cluster, with the search for lower states (first steps chosen on PET-OMat-S v1.0.0, corrected to them), in the DFT code (100 atoms): 2,237 s on 32 vCPUs (Intel Xeon).", "PBEsol single points of a cluster lifted off its slab, with the search for lower states, in the DFT code, 2 runs (4 atoms): 24 to 31 s each on 8 vCPUs (AMD EPYC 9755).", "r²SCAN+rVV10 points that relax a cluster, with the search for lower states (first steps chosen on PET-MAD-S v1.6.0, corrected to them), in the DFT code (100 atoms): 6,182 s on 32 vCPUs (Intel Xeon).", "RPBE points that relax a cluster, with the search for lower states (first steps chosen on PET-MAD-S v1.6.0, corrected to them), in the DFT code (100 atoms): 1,245 s on 32 vCPUs (AMD EPYC)."]}